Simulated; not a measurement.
{"subject": "a clean grain boundary", "material": "TaN (WC type)", "boundary": "Σ37 (43-70) twin boundary", "method": "Plane-wave PAW DFT in our DFT code, at 0 K, without vibrations or spin–orbit coupling. The cell is a periodic bicrystal of 140 atoms, with two equivalent boundaries about 15 Å apart. r²SCAN relaxed its atoms (to 0.01 eV/Å, from a shaken start in place of the program's test for saddles) and its third vector, with the other two held at r²SCAN's bulk lattice. The boundary's energy is the bicrystal's excess over the perfect crystal, on the same k-points in the plane. The work of separation is the energy to part one boundary into two faces in the same repeat, so it has no plastic work and no larger reconstruction. The faces are as the cut leaves them, and may keep part of the boundary. r²SCAN relaxed the faces on a coarser mesh, and their energy is on the bicrystal's. The values in PBEsol and RPBE are single points on r²SCAN's structures, scaled evenly to each method's own bulk volume. The bicrystal's mesh has 64 k-points, a Gaussian smearing of 0.15 eV is extrapolated to none, and the smooth cutoff's middle is 510 eV in r²SCAN, 480 eV in PBEsol and 480 eV in RPBE. The search for lower electronic states was on for these energies.", "search": "Potentials only proposed the structures. 2,557 trials, many with annealing, varied the grains' slide and the boundary's number of atoms, in one coincidence cell alone, at the crystal's own composition. Most ran on the learned potential NEP89, and the learned potential PET-MAD ranked the best. The first two searches, which were independent, ended on the same energy. r²SCAN relaxed 3 candidates, and this is the lowest that ended soundly, or the simplest within 0.003 J/m² plus 0.7% of it. The cut is the weakest that the potential found among 106 flat and wavy ones, with the two weakest compared in r²SCAN.", "lab_check": "Our energies of conducting compounds' boundaries have no lab check, as we found no usable measurement.", "our_tests": "These are of samples from all our crystals. Of 62 boundaries searched again, about three times as long and from other seeds, 4 fell by 3 to 5% in energy and no other by over 1%. In 30, grains 1.7 times as thick changed the energy by 1.3% on average (at most 6.5%), and the excess volume by 0.03 Å (10% of its mean). Relaxing 13 again, with no symmetry and the program's own tolerances and test for saddles, left 12 within 0.5%, while one grain of the other transformed. On six, VASP's r²SCAN was within 3% of our DFT code's in the work of separation, and in the energy within 4%, or 0.003 J/m² for a twin of 0.02.", "doubts": ["Its work of separation is an upper bound, as a larger repeat or a further search may find a weaker cut.", "Some of these results are doubtful; see the notes after them."], "geometry": {"relation": "The upper grain is the lower one turned by 180° about the boundary's normal.", "disorientation_deg": 50.6, "lower_grain's_directions": {"x": "[0001]", "y": "[10 -11 1 0]"}, "r²SCAN_lattice_constants_A": [2.937, 2.937, 2.885], "in_series": ["twins by 180° on planes through [0001], at 9.4° (twice the plane's angle to (11-20))", "twins by 180° about the boundary's normal"]}, "boundary_energy_J_m2": {"r²SCAN": 2.202, "PBEsol": 2.179, "RPBE": 1.883}, "work_of_separation_J_m2": {"r²SCAN": 4.49, "PBEsol": 4.68, "RPBE": 3.52}, "agreement": "The methods agree on the sign of the boundary's energy, and span 14% of r²SCAN's value. The methods agree on the sign of the work of separation, and span 26% of r²SCAN's value.", "r²SCAN_plain_faces": {"about": "r²SCAN relaxed the perfect crystal's slab, 14 Å thick or more and in its smallest repeat, at the flat cut on this plane that the potential found weakest. Where the grains' planes differ, it's the mean of their two slabs. The work to those faces is the work of that cleaving less the boundary's energy.", "work_of_cleaving_the_perfect_crystal_J_m2": 6.69, "work_of_separation_to_those_faces_J_m2": 4.49}, "r²SCAN_form": {"about": "A bond joins unlike atoms within 2.78 Å, so any between like atoms go uncounted. An atom is disturbed if its nearest shells, of twelve or more atoms, lie, as a root mean square, over a tenth of the shortest bond from their places in either grain. A hole's radius is the distance from its middle to the nearest nucleus. Counts are for one boundary.", "excess_volume_A3_per_A2": 0.18, "repeat_in_coincidence_cells": 1, "repeat's_area_A2": 51.5, "the_boundary's_plane_is": "no mirror or glide plane", "disturbed_atoms_per_nm2": 54.3, "net_bonds_missing_per_nm2": 13.6, "bonds_cut_in_separation_per_nm2": 27.2, "shortest_distances_A": {"bicrystal": {"N–N": 2.53, "N–Ta": 2.04, "Ta–Ta": 2.76}, "bulk": {"N–N": 2.88, "N–Ta": 2.23, "Ta–Ta": 2.88}}, "roomiest_hole's_radius_A": {"bicrystal": 2.03, "bulk": 1.84}}, "r²SCAN_sites": {"about": "The 12 most disturbed of the boundary's unlike sites, and then the bulk's.", "columns": ["element", "height_over_the_boundary_A", "in_each_repeat", "bonds", "shortest_bond_A", "mean_bond_A", "voronoi_volume_A3", "bader_charge_e"], "rows": [["N", 0.95, 1, 5, 2.04, 2.09, 9.6, -1.63], ["N", -1.06, 1, 5, 2.07, 2.1, 9.8, -1.63], ["N", 0.05, 1, 5, 2.11, 2.18, 11.7, -1.61], ["Ta", 0.47, 1, 4, 2.11, 2.15, 11.9, 1.16], ["N", 1.0, 1, 5, 2.09, 2.13, 10.3, -1.64], ["N", -1.08, 1, 5, 2.1, 2.13, 10.4, -1.64], ["Ta", 0.71, 1, 5, 2.07, 2.15, 12.0, 1.49], ["Ta", 0.77, 1, 5, 2.12, 2.19, 13.0, 1.44], ["N", -1.29, 1, 5, 2.16, 2.26, 11.9, -1.61], ["Ta", -0.9, 1, 5, 2.16, 2.24, 13.4, 1.57], ["Ta", -0.78, 1, 5, 2.04, 2.15, 11.3, 1.58], ["Ta", -0.81, 1, 5, 2.09, 2.19, 12.4, 1.45], ["Ta", "bulk", null, 6, 2.23, 2.23, 10.8, 1.66], ["N", "bulk", null, 6, 2.23, 2.23, 10.8, -1.66]]}, "r²SCAN_other_forms": [{"repeat_in_coincidence_cells": 1, "boundary_energy_J_m2": 2.244, "excess_volume_A3_per_A2": 0.22}, {"repeat_in_coincidence_cells": 1, "boundary_energy_J_m2": 2.289, "excess_volume_A3_per_A2": 0.18}], "r²SCAN_structure": {"about": "The relaxed bicrystal, in Cartesian Å. One boundary lies at z = 14.81, and the other at about 0.", "cell": [[2.885, 0.0, 0.0], [0.0, 17.862, 0.0], [0.0, 0.0, 29.627]], "atoms": ["N 0.72 0.47 0.05", "Ta 2.16 1.95 0.47", "Ta 2.16 6.94 0.71", "Ta 2.16 11.99 0.77", "N 0.72 5.39 0.95", "N 0.72 10.39 1.00", "N 0.72 15.52 1.13", "Ta 2.16 17.12 1.14", "N 0.72 2.69 1.94", "Ta 2.16 4.38 2.05", "N 0.72 7.73 2.19", "Ta 2.16 9.43 2.20", "N 0.72 12.80 2.30", "Ta 2.16 14.49 2.36", "N 0.72 17.84 2.87", "Ta 2.16 1.67 3.21", "N 0.72 5.08 3.58", "Ta 2.16 6.78 3.63", "N 0.72 10.16 3.74", "Ta 2.16 11.85 3.78", "N 0.72 15.20 3.99", "Ta 2.16 16.88 4.22", "N 0.72 2.40 4.74", "Ta 2.16 4.10 4.92", "N 0.72 7.50 5.12", "Ta 2.16 9.19 5.16", "N 0.72 12.57 5.30", "Ta 2.16 14.26 5.41", "N 0.72 17.61 5.82", "Ta 2.16 1.43 6.08", "N 0.72 4.83 6.43", "Ta 2.16 6.52 6.53", "N 0.72 9.91 6.66", "Ta 2.16 11.60 6.72", "N 0.72 14.98 6.97", "Ta 2.16 16.67 7.18", "N 0.72 2.18 7.64", "Ta 2.16 3.86 7.82", "N 0.72 7.23 8.03", "Ta 2.16 8.92 8.09", "N 0.72 12.32 8.23", "Ta 2.16 14.02 8.34", "N 0.72 17.42 8.76", "Ta 2.16 1.23 9.02", "N 0.72 4.59 9.37", "Ta 2.16 6.27 9.47", "N 0.72 9.64 9.58", "Ta 2.16 11.33 9.63", "N 0.72 14.76 9.86", "Ta 2.16 16.46 10.09", "N 0.72 1.97 10.62", "Ta 2.16 3.64 10.80", "N 0.72 6.99 10.97", "Ta 2.16 8.68 11.02", "N 0.72 12.06 11.09", "Ta 2.16 13.76 11.18", "N 0.72 17.24 11.71", "Ta 2.16 1.04 12.04", "N 0.72 4.34 12.41", "Ta 2.16 6.05 12.48", "N 0.72 9.43 12.53", "Ta 2.16 11.13 12.55", "N 0.72 14.48 12.65", "Ta 2.16 16.13 12.90", "N 0.72 1.75 13.52", "N 0.72 6.92 13.73", "N 0.72 11.99 13.75", "Ta 2.16 3.31 13.91", "Ta 2.16 8.52 14.00", "Ta 2.16 13.54 14.03", "N 2.16 17.39 14.86", "Ta 0.72 15.91 15.28", "Ta 0.72 10.92 15.53", "Ta 0.72 5.87 15.58", "N 2.16 12.47 15.77", "N 2.16 7.47 15.81", "N 2.16 2.34 15.94", "Ta 0.72 0.74 15.96", "N 2.16 15.17 16.75", "Ta 0.72 13.48 16.87", "N 2.16 10.13 17.00", "Ta 0.72 8.43 17.01", "N 2.16 5.07 17.11", "Ta 0.72 3.37 17.18", "N 2.16 0.02 17.69", "Ta 0.72 16.20 18.02", "N 2.16 12.78 18.40", "Ta 0.72 11.08 18.45", "N 2.16 7.71 18.55", "Ta 0.72 6.01 18.59", "N 2.16 2.66 18.81", "Ta 0.72 0.98 19.03", "N 2.16 15.46 19.56", "Ta 0.72 13.76 19.73", "N 2.16 10.36 19.93", "Ta 0.72 8.67 19.98", "N 2.16 5.29 20.11", "Ta 0.72 3.61 20.22", "N 2.16 0.25 20.64", "Ta 0.72 16.43 20.89", "N 2.16 13.04 21.25", "Ta 0.72 11.34 21.34", "N 2.16 7.95 21.48", "Ta 0.72 6.26 21.54", "N 2.16 2.88 21.78", "Ta 0.72 1.19 22.00", "N 2.16 15.68 22.46", "Ta 0.72 14.00 22.64", "N 2.16 10.63 22.85", "Ta 0.72 8.94 22.90", "N 2.16 5.54 23.04", "Ta 0.72 3.84 23.16", "N 2.16 0.45 23.58", "Ta 0.72 16.63 23.83", "N 2.16 13.28 24.18", "Ta 0.72 11.60 24.28", "N 2.16 8.22 24.40", "Ta 0.72 6.53 24.44", "N 2.16 3.10 24.67", "Ta 0.72 1.41 24.91", "N 2.16 15.90 25.43", "Ta 0.72 14.22 25.61", "N 2.16 10.87 25.79", "Ta 0.72 9.18 25.83", "N 2.16 5.80 25.90", "Ta 0.72 4.10 25.99", "N 2.16 0.63 26.52", "Ta 0.72 16.82 26.86", "N 2.16 13.53 27.22", "Ta 0.72 11.81 27.30", "N 2.16 8.44 27.34", "Ta 0.72 6.73 27.36", "N 2.16 3.38 27.47", "Ta 0.72 1.73 27.72", "N 2.16 16.11 28.33", "N 2.16 10.94 28.54", "N 2.16 5.88 28.57", "Ta 0.72 14.56 28.73", "Ta 0.72 9.34 28.81", "Ta 0.72 4.32 28.85"]}, "notes_on_the_results": {"doubts": ["On average its cut runs about 3 Å to one side of the boundary's plane, so one face may keep most or all of the boundary.", "In r²SCAN, PBEsol and RPBE the cleaved cell is spin-polarised."]}, "run_times": ["search for the boundary's low forms, on the learned potential NEP89 (in LAMMPS) and the learned potential PET-MAD, 2 runs: 1,400 to 1,438 s each on 16 vCPUs (AMD EPYC, Intel Xeon).", "r²SCAN relaxation of the bulk, in our DFT code (2 atoms): 33 s on 16 vCPUs (AMD EPYC).", "r²SCAN relaxation of one form of the boundary, with single points of it and of the perfect crystal, in our DFT code, 3 runs (140 atoms): 658 to 1,269 s each on 32 vCPUs (AMD EPYC 9755, Intel Xeon).", "r²SCAN single points of the bicrystal and the perfect crystal, in our DFT code, in which at least one calculation stopped for want of memory: 1,346 s on 32 vCPUs (AMD EPYC).", "r²SCAN single points of the bicrystal and the perfect crystal, in our DFT code, 3 runs (140 atoms): 121 to 135 s each on one H100.", "search for the weakest cut, on the learned potential PET-MAD (140 atoms): 84 s on 16 vCPUs (AMD EPYC).", "r²SCAN relaxation and single point of the cleaved cell, in our DFT code, 2 runs (140 atoms): 20,852 to 30,377 s each on 32 vCPUs (Intel Xeon).", "PBEsol relaxation of the bulk, in our DFT code (2 atoms): 27 s on 16 vCPUs (AMD EPYC).", "PBEsol single points of the bicrystal and the perfect crystal, in our DFT code (140 atoms): 42 s on one H100.", "PBEsol single point of the cleaved cell, in our DFT code (140 atoms): 192 s on one H100.", "RPBE relaxation of the bulk, in our DFT code (2 atoms): 26 s on 16 vCPUs (AMD EPYC).", "RPBE single points of the bicrystal and the perfect crystal, in our DFT code (140 atoms): 44 s on one H100.", "RPBE single point of the cleaved cell, in our DFT code (140 atoms): 200 s on one H100.", "search for the perfect crystal's weakest flat cut, on the learned potential PET-MAD (68 atoms): 33 s on 8 vCPUs (AMD EPYC).", "r²SCAN relaxation and single point of the cleaved cell, in our DFT code (68 atoms): 264 s on one H100."]}